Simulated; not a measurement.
{"formula": "CuSiAsS", "space_group": "R3m", "property": "Pockels effect", "method": {"name": "r²SCAN perturbation theory for χ⁽²⁾, the Raman tensors, the Born charges and the vibrations at Γ, in a clamped cell at 0 K and at low optical frequency", "program": "The DFT code, with our own scripts for combining those by Veithen, Gonze and Ghosez's formula", "known_error": "The error of these figures isn't known, since our tests against measurement counted no such run."}, "notes": ["The remaining notes are on the crystal's structure and ground state.", "r²SCAN puts Cu's and Ag's filled d levels too high, so such a compound's gap is typically 0.6 to 1.1 eV too narrow, and can close."], "caution": "Some of these results are doubtful; see the notes after them.", "structure": {"cell": {"a": 3.774, "c": 18.502}, "sites": [["Cu", "3a", 0, 0, 0], ["Si", "3a", 0, 0, 0.4824], ["As", "3a", 0, 0, 0.8708], ["S", "3a", 0, 0, 0.3686]], "relaxed_in": "r²SCAN", "starting_structure": "a guess, made by putting other elements into another crystal's structure, and relaxing or resizing it with learned potentials"}, "values": {"largest_r_pm_per_V": null, "largest_n3r_pm_per_V": null, "largest_n3r_over_the_permittivity_along_the_field_pm_per_V": null}, "ground_state": {"method": "r²SCAN", "program": "dft", "energy_above_hull_meV_per_atom": 0, "magnetic_order": "none"}, "notes_on_the_results": {"notes": ["This run failed a check, so its figures are only in these notes, as calculated, and aren't given as values. In r²SCAN the least direct gap is only 0.62 eV, which is too small for us to rely on a response of third order.", "The electrons' response keeps r²SCAN's own gap, which is about 0.4 eV on its k-mesh, though a mesh can miss the band edges. The cell is clamped, as above its acoustic resonances, so the part that a piezoelectric strain adds is left out.", "r in pm/V, with its electrons' and its ions' parts in brackets, and x along a and z along c: r₂₂ = +3.18 (+3.03, +0.15), r₅₁ = +2.41 (+2.25, +0.16), r₁₃ = +1.74 (+2.32, −0.57), r₃₃ = +1.43 (+2.89, −1.47), and symmetry gives the rest.", "The largest coefficient for any polarisation of the light and direction of the field is 4.78 pm/V, for light polarised at θ = 62° from z and φ = −30° from x, and a field at θ = 69° from z and φ = −30° from x. The clamped permittivity along that field is 11.6.", "Of that coefficient, taken as positive, the electrons give +4.81 pm/V and the ions −0.03. The ions' largest parts come from the vibrations at 369 cm⁻¹ (+0.80 pm/V, with its kinetic energy 74% on Si and 25% on As), 262 cm⁻¹ (−0.56 pm/V, with 72% on S and 27% on Cu) and 561 cm⁻¹ (−0.21 pm/V, with 67% on Si and 31% on S).", "The electrons' refractive index n at low frequency is 3.195 for light polarised across c and 3.245 along it. A field E changes the refractive index n by −n³rE/2.", "The product n³r reaches 158 pm/V, for about the same light and field as r.", "The ratio of n³r to the clamped permittivity along the field reaches 13.6 pm/V, for about the same light and field as r.", "The k-points, the basis and the real-space grids leave an error of up to about 30% of the largest entry of χ⁽²⁾ or of the Raman tensors. That is the program's own bound, whose part from the k-points was 2 to 25 times the true error in our tests. Where copper's 3d shell is filled, it lies too high in r²SCAN, which tends to make the gap far too narrow, so the electrons' response may be several times too large."]}, "run_times": {"this_property": ["r²SCAN DFPT Raman tensors and χ⁽²⁾ with their ground state, 2 runs (4 atoms, 18×18×18 k-mesh for the field's response in a reduced basis): 16 min (6×6×6 k-mesh) and 26 min (8×8×8 k-mesh) on 16 vCPUs (AMD EPYC).", "r²SCAN DFPT Γ-point phonons, permittivity and Born charges with their ground state (4 atoms, 500 k-points, 2,048-point k-mesh for the field's response in a reduced basis): 92 s on 16 vCPUs (AMD EPYC).", "Together these used 12 vCPU-hours."]}}